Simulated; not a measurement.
{"series": "Adsorption of the fluoromethanes on β-Si₃N₄(0001) with 6.0 F and 6.0 NH per nm²", "what_changes": "the number of F", "about": "These values are gathered from the members' own records, and the series may have further members that aren't given here. A pair of members is compared in the methods that have both. The methods disagree on it if two put it in opposite orders, each by more than any stated margin, and it's otherwise too close to tell if one is within that margin. Signs are counted likewise. A percentage is null where the mean size is within the margin. Agreement between methods doesn't show that they're right.", "quantities": [{"quantity": "adsorption energy, in eV", "methods_and_checks": ["Plane-wave PAW DFT, with one adsorbate in a periodic slab's cell. A learned potential proposed the poses, r²SCAN+rVV10 relaxed the best, and the other functionals took its lowest structure, which they relaxed again on metals and left as it was elsewhere, so another form may be lower in them. Each value is for the lowest structure found in which the adsorbate stays whole, counted from the clean slab and the free adsorbate, and is negative for binding. A member that reacted in every start, or in effect in its lowest structure, is missing. Reactions weren't searched for and no barrier was calculated, so a member with no remark on a lower product may be only metastable too. Members can also differ in their cell, as each one's coverage shows, and unlike surfaces in their slab's thickness and in how fully they're ended."], "members": [{"member": "CH4", "note": "0.7 per nm²; no bond to the surface; its class is unchecked against measurements", "r²SCAN+rVV10": -0.19, "rev-vdW-DF2": -0.14, "RPBE-D3": -0.18, "HSE06-D3": -0.18, "ωB97M-V": -0.19}, {"member": "CHF3", "note": "0.7 per nm²; no bond to the surface; its class is unchecked against measurements", "r²SCAN+rVV10": -0.35, "rev-vdW-DF2": -0.22, "RPBE-D3": -0.2, "HSE06-D3": -0.23, "ωB97M-V": -0.32}, {"member": "CF4", "note": "0.7 per nm²; no bond to the surface; its class is unchecked against measurements", "r²SCAN+rVV10": -0.28, "rev-vdW-DF2": -0.19, "RPBE-D3": -0.16, "HSE06-D3": -0.18, "ωB97M-V": -0.26}], "agreement": {"margin": 0.05, "all methods": {"on_each_member's_sign": {"agree": 3, "disagree": 0}, "on_each_pair's_order": {"agree": 0, "disagree": 0, "too_close_to_tell": 3}}, "rev-vdW-DF2 against r²SCAN+rVV10": {"on_each_member's_sign": {"agree": 3, "disagree": 0}, "on_each_pair's_order": {"agree": 1, "disagree": 0, "too_close_to_tell": 2}, "mean_difference": 0.09, "mean_absolute_difference_as_percent_of_the_mean_size": 32.9, "mean_absolute_difference_in_changes_between_members_as_percent_of_their_mean_size": 50.0}, "RPBE-D3 against r²SCAN+rVV10": {"on_each_member's_sign": {"agree": 3, "disagree": 0}, "on_each_pair's_order": {"agree": 0, "disagree": 0, "too_close_to_tell": 3}, "mean_difference": 0.0933, "mean_absolute_difference_as_percent_of_the_mean_size": 34.1, "mean_absolute_difference_in_changes_between_members_as_percent_of_their_mean_size": 87.5}, "HSE06-D3 against r²SCAN+rVV10": {"on_each_member's_sign": {"agree": 3, "disagree": 0}, "on_each_pair's_order": {"agree": 0, "disagree": 0, "too_close_to_tell": 3}, "mean_difference": 0.0767, "mean_absolute_difference_as_percent_of_the_mean_size": 28.0, "mean_absolute_difference_in_changes_between_members_as_percent_of_their_mean_size": 68.7}, "ωB97M-V against r²SCAN+rVV10": {"on_each_member's_sign": {"agree": 3, "disagree": 0}, "on_each_pair's_order": {"agree": 3, "disagree": 0}, "mean_difference": 0.0167, "mean_absolute_difference_as_percent_of_the_mean_size": 6.1, "mean_absolute_difference_in_changes_between_members_as_percent_of_their_mean_size": 18.7}}}]}